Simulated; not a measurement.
{"material": "F-43m CdTe(110) on I-42d AgGaSe₂(101)", "family": "junctions of semiconductors and insulators", "design": {"substrate": "AgGaSe2", "film": "CdTe", "fit": 1}, "method": "One abrupt interface between two stoichiometric slabs in vacuum, at 0 K, with the film strained to the substrate. Indices are on the axes of each space group's standard setting. Each crystal was relaxed beforehand in r²SCAN+rVV10 in VASP. The learned potential PET-MAD ranked its faces and endings, and with D3 chose the arrangement, and but for magnetic metals and some other magnets set the film's thinning and inner displacements and each slab's far face, which DFT holds as they are. r²SCAN+rVV10 in our DFT code (PAW, 480 eV, dipole correction) relaxed up to 6 Å on each side of the interface, and the same atoms of each slab alone, for up to three pairs of endings. The values are those of the pair with the highest work of separation less the cost of its two cuts, which is the potential's less what the bare slabs gain in DFT. Band edges are those of the unstrained bulk crystals in HSE06, plus any spin–orbit shift from r²SCAN in VASP, lined up by the atoms' potentials in each slab's middle, and followed to the interface along any field there.", "check_against_measurements": {"summary": "The valence offsets were compared with published measurements on 103 pairs, whatever face was measured, and the conduction offsets on 40, many of them derived from measured gaps. They were 0.91 and 0.93 eV off (root mean square). Half of the valence offsets were within 0.38 eV, but 19 missed by over 1 eV, and the worst by 3.9 eV. Sorted afterwards, those with a face that is said to be made neutral by a partly filled plane, or with a warning of a field, did no better than predicting no change, and those with a gap of over 6 eV were about 1.2 eV off. The work and the dipole are unchecked. About a fifth of the library was added after this comparison: most of its magnets, ordered alloys and semimetals, every crystal of over 24 atoms, and those with Pr, Nd or a noble gas.", "properties": {"valence offset": {"bar": "missed, with a mean error in a change of 0.92 eV, against a bar of 0.35 and 1.76 for predicting no change", "least_change_taken_as_resolved": "0.95 eV"}, "conduction offset": {"bar": "missed, with a mean error in a change of 0.70 eV, against a bar of 0.35 and 1.42 for predicting no change", "least_change_taken_as_resolved": "0.95 eV"}}}, "known_limit": "Our DFT code often warns that a k-mesh, which is shifted off Γ, lacks the crystal's symmetry. For 107 bulk crystals with that warning, the HSE06 gaps were within 0.1 eV of VASP's. Its effect on the slabs is untested.", "warnings": ["Nothing tests how far the two crystals would react in time, or whether this interface could be grown. Other faces, endings or oxygen contents can give very different values."], "caution": "Some of these results are doubtful; see the notes after them.", "substrate": {"formula": "AgGaSe2", "space_group": "I-42d", "lattice_lengths_A": [5.982, 5.982, 10.955], "face": "(101)", "cells_in_the_ending": 1, "outer_planes_before_relaxing": "Ag, Se at 0.7 Å, Ag at 1.3 Å, Se at 2.1 Å", "on_the_relaxed_bare_face": "each element's outermost atom lies at a depth of 0.0 Å for Se, 0.5 Å for Ag and 2.2 Å for Ga", "hse06_gap_eV": 1.39, "r2scan_rvv10_gap_without_spin_orbit_coupling_eV": 0.83, "spin_orbit_coupling_included": true, "bare_ionisation_energy_eV": 5.78, "bare_electron_affinity_eV": 4.4}, "film": {"formula": "CdTe", "space_group": "F-43m", "lattice_lengths_A": [6.527, 6.527, 6.527], "face": "(110)", "cells_in_the_ending": 1, "outer_planes_before_relaxing": "CdTe, CdTe at 2.3 Å", "on_the_relaxed_bare_face": "each element's outermost atom lies at a depth of 0.0 Å for Te and 0.8 Å for Cd", "note": "The lattice lengths are the unstrained crystal's, and the bare levels the strained film's.", "hse06_gap_eV": 1.29, "r2scan_rvv10_gap_without_spin_orbit_coupling_eV": 1.17, "spin_orbit_coupling_included": true, "bare_ionisation_energy_eV": 5.38, "bare_electron_affinity_eV": 4.09}, "fit": "4 cells of CdTe(110) on 3 of AgGaSe₂(101), with [1-11] along [1-3-1], in 112.0 Å² and 200 atoms; the film is strained by −2.8% and −4.4% in the plane and +3.9% along its normal", "values": {"valence_offset_eV": 0.37, "conduction_offset_eV": 0.27, "work_of_separation_J_per_m2": 0.51, "shortest_distance_across_A": 2.78, "interface_dipole_eV": -0.04, "alignment": "staggered (type II), with the lower conduction edge in AgGaSe₂ and the higher valence edge in CdTe"}, "standard_errors": {}, "definitions": {"valence_offset_eV": "The film's valence edge less the substrate's.", "conduction_offset_eV": "The film's conduction edge less the substrate's.", "work_of_separation_J_per_m2": "The energy to part the interface into two relaxed slabs, with the film still strained.", "shortest_distance_across_A": "The shortest distance between an atom of the substrate and one of the film.", "interface_dipole_eV": "How far joining raises the film's levels against the substrate's, from where a common vacuum level puts them."}, "search": ["the learned potential PET-MAD, with D3's dispersion, relaxed 32 placings of 2 pairs of endings, and has a work of separation of 0.52 J/m² for this one", "AgGaSe₂ ends, before relaxing and in one cell of its face, in Ag, Se at 0.7 Å, Ag at 1.3 Å, Se at 2.1 Å", "CdTe ends, before relaxing and in one cell of its face, in CdTe, CdTe at 2.3 Å"], "other_endings": ["in the same DFT with AgGaSe₂ ending in Se, Ga at 0.5 Å, Se at 1.2 Å, Ga at 1.8 Å, which ranks 0.07 J/m² behind: valence offset +0.21 eV, conduction offset +0.12 eV, dipole −0.40 eV and work of separation 0.44 J/m², with a bare ionisation energy of 5.99 eV for AgGaSe₂ and Te–Ga nearest across (its joined cell's furthest atom, of Cd, moved 0.65 Å)"], "bonding": "shortest distance across 2.78 Å (Cd–Se, the film's atom first); contacts within 1.17 times their covalent radii and 0.7 Å of both atoms' shortest: Cd–Se 2.7 per nm² at 2.78–3.01 Å, Te–Ag 4.5 per nm² at 2.79–3.12 Å, Cd–Ag 2.7 per nm² at 2.82–3.12 Å", "structure": {"cell_A": [[8.972, 6.241, 0.0], [-8.972, 6.241, 0.0], [0.0, 0.0, 64.0]], "symbols": "Se Ga Se Ga Se Ag Se Ag Se Ga Se Ga Se Ag Se Ag Se Ga Se Ga Se Ag Se Ag Se Ga Se Ga Se Ag Se Ag Se Ga Se Ga Se Ag Se Ag Se Ga Se Ga Se Ag Se Ag Se Ga Se Ga Se Ag Se Ag Se Ga Se Ga Se Ag Se Ag Se Ga Se Ga Se Ag Se Ag Se Ga Se Ga Se Ag Se Ag Se Ga Se Ga Se Ag Se Ag Se Ga Se Ga Se Ag Se Ag Se Ga Se Ga Se Ag Se Ag Se Ga Se Ga Se Ag Se Ag Se Ga Se Ga Se Ag Se Ag Cd Te Cd Te Cd Te Cd Te Cd Te Cd Te Cd Te Cd Te Cd Te Cd Te Cd Te Cd Te Cd Te Cd Te Cd Te Cd Te Cd Te Cd Te Cd Te Cd Te Cd Te Cd Te Cd Te Cd Te Cd Te Cd Te Cd Te Cd Te Cd Te Cd Te Cd Te Cd Te Cd Te Cd Te Cd Te Cd Te Cd Te Cd Te Cd Te Cd Te", "substrate_atoms": 120, "positions_from_the_learned_potential_A": [[1.59, 10.21, 7.7], [-6.33, 5.73, 8.79], [-1.37, 7.84, 8.52], [0.0, 9.62, 9.38], [-4.35, 5.36, 10.01], [3.15, 7.46, 10.68], [1.28, 9.18, 11.4], [-5.98, 4.85, 12.02], [-1.5, 6.86, 12.87], [-0.0, 8.69, 13.37], [-4.3, 4.37, 14.02], [2.99, 6.29, 14.68], [1.5, 8.12, 15.17], [2.99, 10.12, 15.99], [-7.66, 5.8, 16.65], [-0.0, 7.72, 17.3], [-4.49, 3.49, 18.12], [-0.0, 11.56, 18.62], [1.68, 7.23, 19.27], [2.99, 9.15, 19.93], [1.5, 10.98, 20.42], [-0.0, 6.75, 21.24], [-1.68, 8.67, 21.9], [-0.0, 10.59, 22.55], [1.5, 6.35, 23.37], [2.99, 8.18, 23.87], [1.68, 10.1, 24.52], [-5.98, 5.78, 25.18], [-1.5, 7.61, 25.67], [-0.0, 9.62, 26.49], [-4.67, 5.29, 27.15], [3.16, 7.09, 27.91], [1.55, 9.1, 28.59], [-5.96, 4.73, 29.11], [-1.34, 6.65, 29.77], [0.01, 8.59, 30.38], [-4.37, 4.22, 30.93], [-2.91, 6.43, 31.83], [0.69, 8.0, 32.59], [2.71, 9.42, 32.21], [4.58, 3.97, 7.7], [5.63, 5.73, 8.79], [1.62, 1.6, 8.52], [2.99, 3.38, 9.38], [7.62, 5.36, 10.01], [-2.83, 7.46, 10.68], [-4.7, 9.18, 11.4], [5.98, 4.85, 12.02], [-7.48, 6.86, 12.87], [2.99, 2.45, 13.37], [-1.31, 10.61, 14.02], [-2.99, 6.29, 14.68], [-4.49, 8.12, 15.17], [-2.99, 10.12, 15.99], [4.3, 5.8, 16.65], [-5.98, 7.72, 17.3], [-1.5, 9.73, 18.12], [2.99, 5.32, 18.62], [-4.3, 7.23, 19.27], [-2.99, 9.15, 19.93], [4.49, 4.74, 20.42], [-5.98, 6.75, 21.24], [1.31, 2.43, 21.9], [2.99, 4.34, 22.55], [-4.49, 6.35, 23.37], [-2.99, 8.18, 23.87], [4.67, 3.86, 24.52], [5.98, 5.78, 25.18], [1.5, 1.37, 25.67], [2.99, 3.37, 26.49], [7.29, 5.29, 27.15], [-2.94, 7.14, 27.79], [-4.4, 9.18, 28.55], [5.97, 4.82, 29.12], [-7.28, 6.65, 29.79], [3.09, 2.33, 30.35], [-1.33, 10.57, 30.79], [-8.78, 6.35, 31.97], [-5.06, 7.88, 32.48], [-3.05, 9.38, 32.22], [-1.4, 3.97, 7.7], [-0.35, 5.73, 8.79], [4.61, 7.84, 8.52], [-2.99, 3.38, 9.38], [1.63, 5.36, 10.01], [0.16, 1.22, 10.68], [-1.71, 2.93, 11.4], [-0.0, 4.85, 12.02], [4.49, 6.86, 12.87], [-2.99, 2.45, 13.37], [1.68, 4.37, 14.02], [-0.0, 0.05, 14.68], [-1.5, 1.88, 15.17], [-0.0, 3.88, 15.99], [-1.68, 5.8, 16.65], [5.98, 7.72, 17.3], [1.5, 3.49, 18.12], [-2.99, 5.32, 18.62], [-1.31, 0.99, 19.27], [-0.0, 2.91, 19.93], [-1.5, 4.74, 20.42], [5.98, 6.75, 21.24], [4.3, 8.67, 21.9], [-2.99, 4.34, 22.55], [7.48, 6.35, 23.37], [-0.0, 1.94, 23.87], [-1.31, 3.86, 24.52], [-0.0, 5.78, 25.18], [4.49, 7.61, 25.67], [-2.99, 3.37, 26.49], [1.31, 5.29, 27.15], [0.05, 0.91, 27.82], [-1.51, 2.89, 28.62], [-0.03, 4.74, 29.05], [4.65, 6.66, 30.04], [-2.86, 2.32, 30.57], [1.76, 4.37, 30.65], [2.9, 6.43, 32.12], [-1.81, 1.75, 32.67], [0.12, 3.09, 31.96], [1.8, 6.99, 55.45], [4.05, 8.35, 56.3], [4.05, 3.3, 53.76], [1.8, 4.98, 53.59], [1.81, 6.52, 51.26], [4.05, 8.18, 51.26], [4.05, 9.64, 48.87], [1.81, 5.06, 48.87], [1.81, 6.52, 46.47], [4.05, 8.18, 46.47], [4.05, 3.4, 44.07], [1.81, 5.06, 44.07], [1.81, 6.52, 41.67], [4.05, 8.18, 41.67], [4.05, 3.4, 39.28], [1.81, 5.06, 39.28], [1.88, 6.42, 36.81], [4.05, 8.24, 36.81], [4.07, 3.32, 34.69], [1.88, 4.99, 34.43], [6.29, 6.99, 55.45], [-0.44, 2.11, 56.3], [-0.44, 9.54, 53.76], [6.29, 4.98, 53.59], [6.3, 6.52, 51.26], [-0.43, 1.94, 51.26], [-0.43, 3.4, 48.87], [6.3, 5.06, 48.87], [6.3, 6.52, 46.47], [-0.43, 1.94, 46.47], [-0.43, 9.64, 44.07], [6.3, 5.06, 44.07], [6.3, 6.52, 41.67], [-0.43, 1.94, 41.67], [-0.43, 9.64, 39.28], [6.3, 5.06, 39.28], [6.24, 6.44, 36.83], [-0.51, 1.91, 36.91], [-0.38, 9.69, 34.57], [6.27, 5.01, 34.44], [-2.68, 6.99, 55.45], [-0.44, 8.35, 56.3], [-0.44, 3.3, 53.76], [-2.68, 4.98, 53.59], [-2.68, 6.52, 51.26], [-0.43, 8.18, 51.26], [-0.43, 9.64, 48.87], [-2.68, 5.06, 48.87], [-2.68, 6.52, 46.47], [-0.43, 8.18, 46.47], [-0.43, 3.4, 44.07], [-2.68, 5.06, 44.07], [-2.68, 6.52, 41.67], [-0.43, 8.18, 41.67], [-0.43, 3.4, 39.28], [-2.68, 5.06, 39.28], [-2.58, 6.61, 36.95], [-0.3, 8.17, 36.92], [-0.58, 3.57, 34.69], [-2.6, 5.42, 34.42], [-7.17, 6.99, 55.45], [-4.93, 8.35, 56.3], [4.05, 9.54, 53.76], [1.8, 11.22, 53.59], [-7.16, 6.52, 51.26], [-4.92, 8.18, 51.26], [4.05, 3.4, 48.87], [-7.16, 5.06, 48.87], [-7.16, 6.52, 46.47], [-4.92, 8.18, 46.47], [4.05, 9.64, 44.07], [-7.16, 5.06, 44.07], [-7.16, 6.52, 41.67], [-4.92, 8.18, 41.67], [4.05, 9.64, 39.28], [-7.16, 5.06, 39.28], [-7.26, 6.47, 36.84], [-4.95, 8.04, 37.01], [-4.91, 4.0, 34.85], [-7.29, 5.36, 34.25]], "relaxed_positions_A": [[1.59, 10.21, 7.7], [-6.33, 5.73, 8.79], [-1.37, 7.84, 8.52], [0.0, 9.62, 9.38], [-4.35, 5.36, 10.01], [3.15, 7.46, 10.68], [1.28, 9.18, 11.4], [-5.98, 4.85, 12.02], [-1.5, 6.86, 12.87], [0.0, 8.69, 13.37], [-4.3, 4.37, 14.02], [2.99, 6.29, 14.68], [1.5, 8.12, 15.17], [2.99, 10.12, 15.99], [-7.66, 5.8, 16.65], [0.0, 7.72, 17.3], [-4.49, 3.49, 18.12], [0.0, 11.56, 18.62], [1.68, 7.23, 19.27], [2.99, 9.15, 19.93], [1.5, 10.98, 20.42], [0.0, 6.75, 21.24], [-1.68, 8.67, 21.9], [0.0, 10.59, 22.55], [1.5, 6.35, 23.37], [2.99, 8.18, 23.87], [1.68, 10.1, 24.52], [-5.98, 5.78, 25.18], [-1.5, 7.61, 25.67], [0.0, 9.62, 26.49], [-4.67, 5.29, 27.15], [3.17, 7.08, 27.91], [1.56, 9.11, 28.59], [-5.96, 4.73, 29.12], [-1.34, 6.65, 29.78], [0.02, 8.6, 30.38], [-4.38, 4.22, 30.92], [-2.9, 6.42, 31.85], [0.69, 7.99, 32.59], [2.74, 9.42, 32.28], [4.58, 3.97, 7.7], [5.63, 5.73, 8.79], [1.62, 1.6, 8.52], [2.99, 3.38, 9.38], [7.62, 5.36, 10.01], [-2.83, 7.46, 10.68], [-4.7, 9.18, 11.4], [5.98, 4.85, 12.02], [-7.48, 6.86, 12.87], [2.99, 2.45, 13.37], [-1.31, 10.61, 14.02], [-2.99, 6.29, 14.68], [-4.49, 8.12, 15.17], [-2.99, 10.12, 15.99], [4.3, 5.8, 16.65], [-5.98, 7.72, 17.3], [-1.5, 9.73, 18.12], [2.99, 5.32, 18.62], [-4.3, 7.23, 19.27], [-2.99, 9.15, 19.93], [4.49, 4.74, 20.42], [-5.98, 6.75, 21.24], [1.31, 2.43, 21.9], [2.99, 4.34, 22.55], [-4.49, 6.35, 23.37], [-2.99, 8.18, 23.87], [4.67, 3.86, 24.52], [5.98, 5.78, 25.18], [1.5, 1.37, 25.67], [2.99, 3.37, 26.49], [7.29, 5.29, 27.15], [-2.93, 7.14, 27.79], [-4.4, 9.18, 28.55], [5.97, 4.83, 29.12], [-7.28, 6.65, 29.81], [3.1, 2.34, 30.36], [-1.32, 10.57, 30.78], [-8.78, 6.35, 32.01], [-5.06, 7.88, 32.48], [-3.01, 9.34, 32.23], [-1.4, 3.97, 7.7], [-0.35, 5.73, 8.79], [4.61, 7.84, 8.52], [-2.99, 3.38, 9.38], [1.63, 5.36, 10.01], [0.16, 1.22, 10.68], [-1.71, 2.93, 11.4], [-0.0, 4.85, 12.02], [4.49, 6.86, 12.87], [-2.99, 2.45, 13.37], [1.68, 4.37, 14.02], [0.0, 0.05, 14.68], [-1.5, 1.88, 15.17], [0.0, 3.88, 15.99], [-1.68, 5.8, 16.65], [5.98, 7.72, 17.3], [1.5, 3.49, 18.12], [-2.99, 5.32, 18.62], [-1.31, 0.99, 19.27], [0.0, 2.91, 19.93], [-1.5, 4.74, 20.42], [5.98, 6.75, 21.24], [4.3, 8.67, 21.9], [-2.99, 4.34, 22.55], [7.48, 6.35, 23.37], [0.0, 1.94, 23.87], [-1.31, 3.86, 24.52], [0.0, 5.78, 25.18], [4.49, 7.61, 25.67], [-2.99, 3.37, 26.49], [1.31, 5.29, 27.15], [0.07, 0.9, 27.83], [-1.5, 2.89, 28.62], [-0.03, 4.75, 29.06], [4.66, 6.67, 30.04], [-2.85, 2.33, 30.56], [1.76, 4.37, 30.65], [2.91, 6.43, 32.14], [-1.82, 1.75, 32.66], [0.15, 3.09, 32.02], [1.8, 6.98, 55.47], [4.04, 8.34, 56.31], [4.05, 3.29, 53.78], [1.8, 4.97, 53.6], [1.81, 6.51, 51.28], [4.05, 8.17, 51.28], [4.05, 9.63, 48.88], [1.81, 5.05, 48.88], [1.81, 6.51, 46.48], [4.05, 8.17, 46.48], [4.05, 3.39, 44.09], [1.81, 5.05, 44.09], [1.81, 6.51, 41.69], [4.05, 8.17, 41.69], [4.05, 3.39, 39.29], [1.81, 5.05, 39.29], [1.87, 6.41, 36.82], [4.05, 8.22, 36.82], [4.06, 3.31, 34.69], [1.88, 4.98, 34.43], [6.29, 6.98, 55.47], [-0.44, 2.1, 56.31], [-0.44, 9.53, 53.78], [6.29, 4.97, 53.6], [6.29, 6.51, 51.28], [-0.43, 1.93, 51.28], [-0.43, 3.39, 48.88], [6.29, 5.05, 48.88], [6.29, 6.51, 46.48], [-0.43, 1.93, 46.48], [-0.43, 9.63, 44.09], [6.29, 5.05, 44.09], [6.29, 6.51, 41.69], [-0.43, 1.93, 41.69], [-0.43, 9.63, 39.29], [6.29, 5.05, 39.29], [6.24, 6.41, 36.84], [-0.51, 1.9, 36.92], [-0.38, 9.69, 34.55], [6.26, 5.01, 34.43], [-2.69, 6.98, 55.47], [-0.44, 8.34, 56.31], [-0.44, 3.29, 53.78], [-2.68, 4.97, 53.6], [-2.68, 6.51, 51.28], [-0.43, 8.17, 51.28], [-0.43, 9.63, 48.88], [-2.68, 5.05, 48.88], [-2.68, 6.51, 46.48], [-0.43, 8.17, 46.48], [-0.43, 3.39, 44.09], [-2.68, 5.05, 44.09], [-2.68, 6.51, 41.69], [-0.43, 8.17, 41.69], [-0.43, 3.39, 39.29], [-2.68, 5.05, 39.29], [-2.58, 6.6, 36.97], [-0.31, 8.18, 36.91], [-0.57, 3.57, 34.71], [-2.61, 5.41, 34.43], [-7.17, 6.98, 55.47], [-4.93, 8.34, 56.31], [4.05, 9.53, 53.78], [1.8, 11.21, 53.6], [-7.16, 6.51, 51.28], [-4.92, 8.17, 51.28], [4.05, 3.39, 48.88], [-7.16, 5.05, 48.88], [-7.16, 6.51, 46.48], [-4.92, 8.17, 46.48], [4.05, 9.63, 44.09], [-7.16, 5.05, 44.09], [-7.16, 6.51, 41.69], [-4.92, 8.17, 41.69], [4.05, 9.63, 39.29], [-7.16, 5.05, 39.29], [-7.25, 6.47, 36.86], [-4.95, 8.04, 37.01], [-4.91, 3.96, 34.86], [-7.29, 5.35, 34.26]], "largest_force_eV_per_A": 0.026}, "notes_on_the_results": {"warnings": ["The joined cell has rearranged, moving an atom of Ag in AgGaSe₂ by 1.3 Å, and another search could end elsewhere."]}, "run_times": ["structure search with the learned potential PET-MAD and D3 (200 atoms): 365 s on 16 vCPUs (Intel Xeon).", "r²SCAN+rVV10 potentials and edges of a bulk crystal in our DFT code, 2 runs (2 to 8 atoms): 4 to 7 s each on 16 vCPUs (AMD EPYC, Intel Xeon).", "HSE06 band edges of a bulk crystal in our DFT code, 2 runs (2 to 8 atoms): 9 to 15 s each on 16 vCPUs (AMD EPYC).", "r²SCAN+rVV10 relaxation of a slab in our DFT code, 5 runs (80 to 200 atoms): 34 to 586 s each on 16 vCPUs (AMD EPYC).", "r²SCAN+rVV10 single point of a slab in our DFT code, 5 runs (80 to 200 atoms): 27 to 1,054 s each on 16 vCPUs (AMD EPYC, Intel Xeon)."]}